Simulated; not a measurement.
{"material": "Amm2 BaTiO₃(010) on Fm-3m ZrO₂(110)", "family": "junctions of semiconductors and insulators", "design": {"substrate": "ZrO2 Fm-3m", "film": "BaTiO3 Amm2", "fit": 1}, "method": "One abrupt interface between two stoichiometric slabs in vacuum, at 0 K, with the film strained to the substrate. Indices are on the axes of each space group's standard setting. Each crystal was relaxed beforehand in r²SCAN+rVV10 in VASP. The learned potential PET-MAD ranked its faces and endings, and with D3 chose the arrangement, and but for magnetic metals and some other magnets set the film's thinning and inner displacements and each slab's far face, which DFT holds as they are. r²SCAN+rVV10 in our DFT code (PAW, 480 eV, dipole correction) relaxed up to 6 Å on each side of the interface, and the same atoms of each slab alone, for up to three pairs of endings. The values are those of the pair with the highest work of separation less the cost of its two cuts, which is the potential's less what the bare slabs gain in DFT. Band edges are those of the unstrained bulk crystals in HSE06, plus any spin–orbit shift from r²SCAN in VASP, lined up by the atoms' potentials in each slab's middle, and followed to the interface along any field there.", "check_against_measurements": {"summary": "The valence offsets were compared with published measurements on 103 pairs, whatever face was measured, and the conduction offsets on 40, many of them derived from measured gaps. They were 0.91 and 0.93 eV off (root mean square). Half of the valence offsets were within 0.38 eV, but 19 missed by over 1 eV, and the worst by 3.9 eV. Sorted afterwards, those with a face that is said to be made neutral by a partly filled plane, or with a warning of a field, did no better than predicting no change, and those with a gap of over 6 eV were about 1.2 eV off. The work and the dipole are unchecked. About a fifth of the library was added after this comparison: most of its magnets, ordered alloys and semimetals, every crystal of over 24 atoms, and those with Pr, Nd or a noble gas.", "properties": {"valence offset": {"bar": "missed, with a mean error in a change of 0.92 eV, against a bar of 0.35 and 1.76 for predicting no change", "least_change_taken_as_resolved": "0.95 eV"}, "conduction offset": {"bar": "missed, with a mean error in a change of 0.70 eV, against a bar of 0.35 and 1.42 for predicting no change", "least_change_taken_as_resolved": "0.95 eV"}}}, "known_limit": "Our DFT code often warns that a k-mesh, which is shifted off Γ, lacks the crystal's symmetry. For 107 bulk crystals with that warning, the HSE06 gaps were within 0.1 eV of VASP's. Its effect on the slabs is untested.", "warnings": ["Nothing tests how far the two crystals would react in time, or whether this interface could be grown. Other faces, endings or oxygen contents can give very different values."], "caution": "Some of these results are doubtful; see the notes after them.", "substrate": {"formula": "ZrO2", "space_group": "Fm-3m", "lattice_lengths_A": [5.081, 5.081, 5.081], "face": "(110)", "cells_in_the_ending": 1, "outer_planes_before_relaxing": "ZrO₂, ZrO₂ at 1.8 Å", "on_the_relaxed_bare_face": "each element's outermost atom lies at a depth of 0.0 Å for O and 0.3 Å for Zr", "hse06_gap_eV": 5.0, "r2scan_rvv10_gap_without_spin_orbit_coupling_eV": 3.89, "spin_orbit_coupling_included": true, "bare_ionisation_energy_eV": 6.54, "bare_electron_affinity_eV": 1.55}, "film": {"formula": "BaTiO3", "space_group": "Amm2", "lattice_lengths_A": [3.972, 5.668, 5.683], "face": "(010)", "cells_in_the_ending": 1, "outer_planes_before_relaxing": "O, BaTiO at 1.4 Å, O₂ at 2.8 Å (the cut goes through a plane of O₂, and leaves it partly filled, with O)", "on_the_relaxed_bare_face": "each element's outermost atom lies at a depth of 0.0 Å for O, 1.0 Å for Ba and 1.2 Å for Ti", "note": "The lattice lengths are the unstrained crystal's, and the bare levels the strained film's.", "hse06_gap_eV": 3.52, "r2scan_rvv10_gap_without_spin_orbit_coupling_eV": 2.44, "spin_orbit_coupling_included": true, "bare_ionisation_energy_eV": 6.93, "bare_electron_affinity_eV": 3.41}, "fit": "3 cells of BaTiO₃(010) on 4 of ZrO₂(110), with [10-1] along [1-10], in 73.0 Å² and 237 atoms; the film is strained by +4.5% and +3.2% in the plane and −1.2% along its normal", "values": {"valence_offset_eV": -0.3, "conduction_offset_eV": -1.78, "work_of_separation_J_per_m2": 1.84, "shortest_distance_across_A": 1.93, "interface_dipole_eV": 0.08, "alignment": "staggered (type II), with the lower conduction edge in BaTiO₃ and the higher valence edge in ZrO₂"}, "standard_errors": {}, "definitions": {"valence_offset_eV": "The film's valence edge less the substrate's.", "conduction_offset_eV": "The film's conduction edge less the substrate's.", "work_of_separation_J_per_m2": "The energy to part the interface into two relaxed slabs, with the film still strained.", "shortest_distance_across_A": "The shortest distance between an atom of the substrate and one of the film.", "interface_dipole_eV": "How far joining raises the film's levels against the substrate's, from where a common vacuum level puts them."}, "search": ["the learned potential PET-MAD, with D3's dispersion, relaxed 32 placings, and has a work of separation of 1.90 J/m² for this one", "ZrO₂ ends, before relaxing and in one cell of its face, in ZrO₂, ZrO₂ at 1.8 Å", "BaTiO₃ ends, before relaxing and in one cell of its face, in O, BaTiO at 1.4 Å, O₂ at 2.8 Å (the cut goes through a plane of O₂, and leaves it partly filled, with O)"], "other_endings": [], "bonding": "shortest distance across 1.93 Å (Ti–O, the film's atom first); contacts within 1.17 times their covalent radii and 0.7 Å of both atoms' shortest: Ti–O 1.4 per nm² at 1.93 Å, O–Zr 4.1 per nm² at 2.03–2.07 Å, Ba–O 5.5 per nm² at 2.91–3.20 Å", "structure": {"cell_A": [[7.185, 0.0, 0.0], [0.0, 10.161, 0.0], [0.0, 0.0, 53.76]], "symbols": "Zr O O Zr O O Zr O O Zr O O Zr O O Zr O O Zr O O Zr O O Zr O O Zr O O Zr O O Zr O O Zr O O Zr O O Zr O O Zr O O Zr O O Zr O O Zr O O Zr O O Zr O O Zr O O Zr O O Zr O O Zr O O Zr O O Zr O O Zr O O Zr O O Zr O O Zr O O Zr O O Zr O O Zr O O Zr O O Zr O O Zr O O Zr O O Zr O O Zr O O Zr O O Zr O O Zr O O Zr O O O Ba Ti O O O Ba Ti O O O Ba Ti O O O Ba Ti O O O Ba Ti O O O Ba Ti O O O Ba Ti O O O Ba Ti O O O Ba Ti O O O Ba Ti O O O Ba Ti O O O Ba Ti O O O Ba Ti O O O Ba Ti O O O Ba Ti O O O Ba Ti O O O Ba Ti O O O Ba Ti O O O Ba Ti O O O Ba Ti O O O Ba Ti O O", "substrate_atoms": 132, "positions_from_the_learned_potential_A": [[0.0, 10.16, 7.67], [1.8, 1.23, 7.4], [1.8, 3.86, 7.4], [1.8, 2.54, 9.06], [0.0, 3.8, 9.24], [0.0, 1.27, 9.24], [7.18, 0.0, 11.11], [1.8, 1.27, 11.03], [1.8, 3.82, 11.03], [1.8, 2.54, 12.82], [0.0, 3.81, 12.82], [0.0, 1.27, 12.82], [0.0, 0.0, 14.62], [1.8, 1.27, 14.62], [1.8, 3.81, 14.62], [1.8, 2.54, 16.41], [0.0, 3.81, 16.41], [0.0, 1.27, 16.41], [0.0, 0.0, 18.21], [1.8, 1.27, 18.21], [1.8, 3.81, 18.21], [1.8, 2.54, 20.01], [0.0, 3.81, 20.01], [0.0, 1.27, 20.01], [7.13, 10.13, 21.72], [1.74, 1.14, 21.86], [1.83, 3.69, 21.77], [1.81, 2.45, 23.5], [0.28, 3.97, 23.83], [7.06, 1.45, 23.66], [7.18, 0.17, 25.28], [1.96, 1.45, 25.33], [2.98, 4.47, 27.1], [0.0, 5.08, 7.67], [1.8, 6.31, 7.4], [1.8, 8.94, 7.4], [1.8, 7.62, 9.06], [0.0, 8.88, 9.24], [0.0, 6.35, 9.24], [7.18, 5.08, 11.11], [1.8, 6.35, 11.03], [1.8, 8.9, 11.03], [1.8, 7.62, 12.82], [0.0, 8.89, 12.82], [0.0, 6.35, 12.82], [0.0, 5.08, 14.62], [1.8, 6.35, 14.62], [1.8, 8.89, 14.62], [1.8, 7.62, 16.41], [0.0, 8.89, 16.41], [0.0, 6.35, 16.41], [0.0, 5.08, 18.21], [1.8, 6.35, 18.21], [1.8, 8.89, 18.21], [1.8, 7.62, 20.01], [0.0, 8.89, 20.01], [0.0, 6.35, 20.01], [7.18, 5.07, 21.79], [1.76, 6.22, 21.89], [1.85, 8.75, 21.77], [1.74, 7.72, 23.67], [0.01, 9.05, 23.48], [7.0, 6.54, 23.61], [7.06, 5.39, 25.32], [1.83, 6.15, 25.1], [1.48, 8.9, 25.43], [3.59, 10.16, 7.67], [5.39, 1.23, 7.4], [5.39, 3.86, 7.4], [5.39, 2.54, 9.06], [3.59, 3.8, 9.24], [3.59, 1.27, 9.24], [3.59, 0.0, 11.11], [5.39, 1.27, 11.03], [5.39, 3.82, 11.03], [5.39, 2.54, 12.82], [3.59, 3.81, 12.82], [3.59, 1.27, 12.82], [3.59, 0.0, 14.62], [5.39, 1.27, 14.62], [5.39, 3.81, 14.62], [5.39, 2.54, 16.41], [3.59, 3.81, 16.41], [3.59, 1.27, 16.41], [3.59, 0.0, 18.21], [5.39, 1.27, 18.21], [5.39, 3.81, 18.21], [5.39, 2.54, 20.01], [3.59, 3.81, 20.01], [3.59, 1.27, 20.01], [3.62, 10.15, 21.75], [5.42, 1.06, 21.62], [5.38, 3.66, 22.01], [5.35, 2.68, 23.93], [3.4, 3.9, 23.85], [3.71, 1.4, 23.44], [3.58, 0.08, 25.32], [5.12, 1.41, 25.59], [5.46, 4.02, 25.49], [3.59, 5.08, 7.67], [5.39, 6.31, 7.4], [5.39, 8.94, 7.4], [5.39, 7.62, 9.06], [3.59, 8.88, 9.24], [3.59, 6.35, 9.24], [3.59, 5.08, 11.11], [5.39, 6.35, 11.03], [5.39, 8.9, 11.03], [5.39, 7.62, 12.82], [3.59, 8.89, 12.82], [3.59, 6.35, 12.82], [3.59, 5.08, 14.62], [5.39, 6.35, 14.62], [5.39, 8.89, 14.62], [5.39, 7.62, 16.41], [3.59, 8.89, 16.41], [3.59, 6.35, 16.41], [3.59, 5.08, 18.21], [5.39, 6.35, 18.21], [5.39, 8.89, 18.21], [5.39, 7.62, 20.01], [3.59, 8.89, 20.01], [3.59, 6.35, 20.01], [3.61, 5.12, 21.8], [5.42, 6.12, 21.61], [5.3, 8.72, 21.86], [5.37, 7.83, 23.79], [3.48, 9.02, 23.7], [3.76, 6.5, 23.51], [3.67, 5.28, 25.32], [5.3, 6.51, 25.65], [5.48, 9.09, 25.37], [2.96, 9.29, 46.36], [0.63, 8.49, 45.33], [4.03, 8.7, 45.13], [3.01, 6.62, 45.18], [3.03, 9.24, 43.71], [5.5, 7.46, 43.94], [3.0, 6.82, 42.41], [6.55, 6.95, 42.48], [0.53, 8.36, 42.47], [5.43, 7.53, 41.06], [3.04, 9.22, 41.03], [0.58, 8.53, 39.65], [4.14, 8.65, 39.65], [2.94, 6.66, 39.65], [3.04, 9.22, 38.26], [5.44, 7.53, 38.23], [2.98, 6.84, 36.85], [6.53, 6.96, 36.85], [0.55, 8.36, 36.85], [5.43, 7.53, 35.46], [3.04, 9.22, 35.43], [0.58, 8.53, 34.05], [4.14, 8.65, 34.05], [2.94, 6.66, 34.05], [3.0, 9.28, 32.69], [5.4, 7.56, 32.56], [2.99, 6.82, 31.28], [6.61, 6.98, 31.13], [0.53, 8.41, 31.2], [5.42, 7.48, 29.72], [2.98, 9.29, 29.96], [0.71, 8.46, 28.18], [4.14, 8.77, 28.67], [2.88, 6.81, 28.5], [3.28, 9.54, 27.25], [5.35, 2.52, 46.36], [3.02, 1.72, 45.33], [6.42, 1.92, 45.13], [5.4, 10.01, 45.18], [5.43, 2.46, 43.71], [0.71, 0.69, 43.94], [5.4, 0.05, 42.41], [1.76, 0.17, 42.48], [2.93, 1.58, 42.47], [0.64, 0.75, 41.06], [5.44, 2.45, 41.03], [2.98, 1.76, 39.65], [6.53, 1.88, 39.65], [5.34, 10.05, 39.65], [5.43, 2.45, 38.26], [0.65, 0.75, 38.23], [5.37, 0.07, 36.85], [1.74, 0.18, 36.85], [2.94, 1.58, 36.85], [0.64, 0.75, 35.46], [5.44, 2.45, 35.43], [2.98, 1.76, 34.05], [6.53, 1.88, 34.05], [5.34, 10.05, 34.05], [5.44, 2.44, 32.66], [0.65, 0.76, 32.66], [5.39, 0.08, 31.35], [1.81, 0.18, 31.31], [2.92, 1.61, 31.27], [0.61, 0.83, 29.94], [5.21, 2.46, 29.66], [2.82, 1.95, 28.14], [6.68, 1.63, 28.68], [5.42, 10.0, 28.75], [0.2, 0.7, 27.24], [0.56, 5.91, 46.36], [5.42, 5.11, 45.33], [1.63, 5.31, 45.13], [0.61, 3.23, 45.18], [0.64, 5.85, 43.71], [3.1, 4.08, 43.94], [0.61, 3.43, 42.41], [4.15, 3.56, 42.48], [5.32, 4.97, 42.47], [3.04, 4.14, 41.06], [0.65, 5.83, 41.03], [5.37, 5.15, 39.65], [1.74, 5.26, 39.65], [0.55, 3.27, 39.65], [0.64, 5.83, 38.26], [3.04, 4.14, 38.23], [0.58, 3.45, 36.85], [4.14, 3.57, 36.85], [5.34, 4.97, 36.85], [3.04, 4.14, 35.46], [0.65, 5.83, 35.43], [5.37, 5.15, 34.05], [1.74, 5.26, 34.05], [0.55, 3.27, 34.05], [0.63, 5.88, 32.7], [3.0, 4.14, 32.6], [0.57, 3.52, 31.26], [4.08, 3.52, 31.18], [5.27, 4.9, 31.21], [2.93, 4.2, 29.84], [0.59, 5.9, 29.93], [5.42, 5.03, 28.49], [1.86, 5.31, 28.42], [0.42, 3.17, 28.51], [0.44, 5.74, 27.28]], "relaxed_positions_A": [[0.0, 10.16, 7.67], [1.8, 1.23, 7.4], [1.8, 3.86, 7.4], [1.8, 2.54, 9.06], [0.0, 3.8, 9.24], [0.0, 1.27, 9.24], [7.18, 0.0, 11.11], [1.8, 1.27, 11.03], [1.8, 3.82, 11.03], [1.8, 2.54, 12.82], [0.0, 3.81, 12.82], [0.0, 1.27, 12.82], [0.0, 0.0, 14.62], [1.8, 1.27, 14.62], [1.8, 3.81, 14.62], [1.8, 2.54, 16.41], [0.0, 3.81, 16.41], [0.0, 1.27, 16.41], [0.0, 0.0, 18.21], [1.8, 1.27, 18.21], [1.8, 3.81, 18.21], [1.8, 2.54, 20.01], [0.0, 3.81, 20.01], [0.0, 1.27, 20.01], [7.12, 10.12, 21.73], [1.74, 1.12, 21.87], [1.83, 3.67, 21.77], [1.81, 2.45, 23.5], [0.29, 3.97, 23.84], [7.04, 1.45, 23.66], [7.21, 0.17, 25.29], [1.94, 1.44, 25.33], [2.98, 4.48, 27.1], [0.0, 5.08, 7.67], [1.8, 6.31, 7.4], [1.8, 8.94, 7.4], [1.8, 7.62, 9.06], [0.0, 8.88, 9.24], [0.0, 6.35, 9.24], [7.18, 5.08, 11.11], [1.8, 6.35, 11.03], [1.8, 8.9, 11.03], [1.8, 7.62, 12.82], [0.0, 8.89, 12.82], [0.0, 6.35, 12.82], [0.0, 5.08, 14.62], [1.8, 6.35, 14.62], [1.8, 8.89, 14.62], [1.8, 7.62, 16.41], [0.0, 8.89, 16.41], [0.0, 6.35, 16.41], [0.0, 5.08, 18.21], [1.8, 6.35, 18.21], [1.8, 8.89, 18.21], [1.8, 7.62, 20.01], [0.0, 8.89, 20.01], [0.0, 6.35, 20.01], [7.18, 5.06, 21.81], [1.77, 6.2, 21.9], [1.85, 8.74, 21.78], [1.74, 7.71, 23.68], [0.02, 9.05, 23.49], [6.99, 6.54, 23.6], [7.07, 5.4, 25.32], [1.84, 6.15, 25.09], [1.48, 8.89, 25.45], [3.59, 10.16, 7.67], [5.39, 1.23, 7.4], [5.39, 3.86, 7.4], [5.39, 2.54, 9.06], [3.59, 3.8, 9.24], [3.59, 1.27, 9.24], [3.59, 0.0, 11.11], [5.39, 1.27, 11.03], [5.39, 3.82, 11.03], [5.39, 2.54, 12.82], [3.59, 3.81, 12.82], [3.59, 1.27, 12.82], [3.59, 0.0, 14.62], [5.39, 1.27, 14.62], [5.39, 3.81, 14.62], [5.39, 2.54, 16.41], [3.59, 3.81, 16.41], [3.59, 1.27, 16.41], [3.59, 0.0, 18.21], [5.39, 1.27, 18.21], [5.39, 3.81, 18.21], [5.39, 2.54, 20.01], [3.59, 3.81, 20.01], [3.59, 1.27, 20.01], [3.62, 10.14, 21.76], [5.41, 1.04, 21.62], [5.39, 3.63, 22.01], [5.34, 2.68, 23.95], [3.4, 3.91, 23.86], [3.71, 1.4, 23.44], [3.59, 0.09, 25.33], [5.09, 1.45, 25.64], [5.46, 4.05, 25.49], [3.59, 5.08, 7.67], [5.39, 6.31, 7.4], [5.39, 8.94, 7.4], [5.39, 7.62, 9.06], [3.59, 8.88, 9.24], [3.59, 6.35, 9.24], [3.59, 5.08, 11.11], [5.39, 6.35, 11.03], [5.39, 8.9, 11.03], [5.39, 7.62, 12.82], [3.59, 8.89, 12.82], [3.59, 6.35, 12.82], [3.59, 5.08, 14.62], [5.39, 6.35, 14.62], [5.39, 8.89, 14.62], [5.39, 7.62, 16.41], [3.59, 8.89, 16.41], [3.59, 6.35, 16.41], [3.59, 5.08, 18.21], [5.39, 6.35, 18.21], [5.39, 8.89, 18.21], [5.39, 7.62, 20.01], [3.59, 8.89, 20.01], [3.59, 6.35, 20.01], [3.61, 5.11, 21.81], [5.41, 6.11, 21.61], [5.3, 8.7, 21.86], [5.37, 7.84, 23.8], [3.48, 9.02, 23.71], [3.78, 6.5, 23.51], [3.68, 5.3, 25.33], [5.31, 6.54, 25.67], [5.48, 9.13, 25.37], [2.96, 9.3, 46.35], [0.63, 8.5, 45.32], [4.03, 8.7, 45.12], [3.01, 6.63, 45.17], [3.03, 9.24, 43.7], [5.5, 7.47, 43.93], [3.0, 6.83, 42.4], [6.55, 6.95, 42.47], [0.53, 8.36, 42.47], [5.43, 7.53, 41.05], [3.04, 9.23, 41.03], [0.58, 8.54, 39.64], [4.14, 8.66, 39.64], [2.94, 6.67, 39.64], [3.04, 9.23, 38.25], [5.44, 7.53, 38.23], [2.98, 6.85, 36.84], [6.53, 6.96, 36.84], [0.55, 8.36, 36.84], [5.43, 7.53, 35.45], [3.04, 9.23, 35.43], [0.58, 8.54, 34.04], [4.14, 8.66, 34.04], [2.94, 6.67, 34.04], [2.99, 9.29, 32.68], [5.4, 7.56, 32.55], [2.99, 6.81, 31.28], [6.61, 6.97, 31.14], [0.53, 8.41, 31.2], [5.42, 7.49, 29.72], [2.98, 9.3, 29.95], [0.7, 8.47, 28.22], [4.13, 8.76, 28.66], [2.9, 6.82, 28.5], [3.28, 9.54, 27.25], [5.35, 2.52, 46.35], [3.02, 1.73, 45.32], [6.42, 1.93, 45.12], [5.4, 10.01, 45.17], [5.43, 2.47, 43.7], [0.71, 0.7, 43.93], [5.4, 0.05, 42.4], [1.76, 0.18, 42.47], [2.93, 1.59, 42.47], [0.64, 0.76, 41.05], [5.44, 2.45, 41.03], [2.98, 1.77, 39.64], [6.53, 1.88, 39.64], [5.34, 10.05, 39.64], [5.43, 2.45, 38.25], [0.65, 0.76, 38.23], [5.37, 0.07, 36.84], [1.74, 0.19, 36.84], [2.94, 1.59, 36.84], [0.64, 0.76, 35.45], [5.44, 2.45, 35.43], [2.98, 1.77, 34.04], [6.53, 1.88, 34.04], [5.34, 10.05, 34.04], [5.43, 2.45, 32.65], [0.64, 0.77, 32.66], [5.38, 0.08, 31.34], [1.8, 0.19, 31.32], [2.91, 1.62, 31.27], [0.6, 0.83, 29.95], [5.2, 2.48, 29.67], [2.82, 1.95, 28.17], [6.67, 1.62, 28.68], [5.41, 10.02, 28.75], [0.2, 0.69, 27.25], [0.56, 5.91, 46.35], [5.42, 5.11, 45.32], [1.63, 5.32, 45.12], [0.61, 3.24, 45.17], [0.64, 5.85, 43.7], [3.1, 4.08, 43.93], [0.61, 3.44, 42.4], [4.15, 3.56, 42.47], [5.32, 4.98, 42.47], [3.04, 4.15, 41.05], [0.65, 5.84, 41.03], [5.37, 5.15, 39.64], [1.74, 5.27, 39.64], [0.55, 3.28, 39.64], [0.64, 5.84, 38.25], [3.04, 4.15, 38.23], [0.58, 3.46, 36.84], [4.14, 3.57, 36.84], [5.34, 4.97, 36.84], [3.04, 4.15, 35.45], [0.65, 5.84, 35.43], [5.37, 5.15, 34.04], [1.74, 5.27, 34.04], [0.55, 3.28, 34.04], [0.63, 5.89, 32.69], [3.01, 4.15, 32.6], [0.57, 3.52, 31.26], [4.1, 3.53, 31.18], [5.29, 4.91, 31.21], [2.93, 4.21, 29.84], [0.6, 5.91, 29.93], [5.43, 5.03, 28.49], [1.88, 5.33, 28.43], [0.42, 3.17, 28.51], [0.45, 5.75, 27.28]], "largest_force_eV_per_A": 0.026}, "notes_on_the_results": {"warnings": ["In the slab of BaTiO₃, the elements' potentials have shifted from the bulk's by amounts that differ by 0.65 eV, and their mean places its edges.", "BaTiO₃'s bare levels, and so the dipole, are those of its partly filled plane, and may be far from a real surface's. So may the line-up, where the crystals hardly bond.", "The joined cell has rearranged, moving an atom of O in ZrO₂ by 2.2 Å and an atom of O in BaTiO₃ by 2.6 Å, and another search could end elsewhere.", "The crystals have begun to react or mix, and the values include that. These atoms have lost at least half of their shortest bonds to their own crystal, and are bonded to the other: 1 O of ZrO₂ (from Zr to Ti)."]}, "run_times": ["structure search with the learned potential PET-MAD and D3 (237 atoms): 1,069 s on 16 vCPUs (AMD EPYC).", "r²SCAN+rVV10 potentials and edges of a bulk crystal in our DFT code, 2 runs (3 to 5 atoms): 3 to 17 s each on 16 vCPUs (AMD EPYC, Intel Xeon).", "HSE06 band edges of a bulk crystal in our DFT code, 2 runs (3 to 5 atoms): 7 to 19 s each on 16 vCPUs (Intel Xeon).", "r²SCAN+rVV10 relaxation of a slab in our DFT code, 3 runs (105 to 237 atoms): 85 to 686 s each on 16 vCPUs (AMD EPYC).", "r²SCAN+rVV10 single point of a slab in our DFT code, 3 runs (105 to 237 atoms): 62 to 301 s each on 16 vCPUs (AMD EPYC, Intel Xeon)."]}